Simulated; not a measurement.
{"material": "P-6m2 WN(0001) on P2₁/c La₂SiO₅(100)", "family": "metals on semiconductors and insulators", "design": {"substrate": "La2SiO5", "film": "WN", "fit": 1}, "method": "One abrupt interface between two stoichiometric slabs in vacuum, at 0 K, with the film strained to the substrate. Indices are on the axes of each space group's standard setting. Each crystal was relaxed beforehand in r²SCAN+rVV10 in VASP. The learned potential PET-MAD ranked its faces and endings, and with D3 chose the arrangement, and but for magnetic metals and some other magnets set the film's thinning and inner displacements and each slab's far face, which DFT holds as they are. r²SCAN+rVV10 in our DFT code (PAW, 480 eV, dipole correction) relaxed up to 6 Å on each side of the interface, and the same atoms of each slab alone, for up to three pairs of endings. The values are those of the pair with the highest work of separation less the cost of its two cuts, which is the potential's less what the bare slabs gain in DFT. Band edges are those of the unstrained bulk crystals in HSE06, plus any spin–orbit shift from r²SCAN in VASP, lined up by the atoms' potentials in each slab's middle, and followed to the interface along any field there.", "check_against_measurements": {"summary": "The barriers were compared with published measurements on 249 pairs, whatever face was measured and with a pair's two barriers related by its measured gap, and were 0.45 eV off for electrons and 0.53 for holes (root mean square), with the largest misses on wide gaps. Their differences between two substrates under one metal beat predicting none, though for electrons only narrowly without the gaps of over 5 eV, but those between two metals on one substrate didn't: they were 0.44 eV off against 0.38, though 70% of those measured at 0.2 eV or more had the right sign. The works were compared with those of 62 pairs, mostly from liquid drops on ceramics or glass and then raised by 28% (the median by which the solid metals' calculated surface energies exceed their liquids' measured surface tensions), and were 0.76 J/m² too high on average, most of all on nitrides, SiC and diamond, and their differences were worse than predicting none (1.04 against 0.54 J/m²). The dipole is unchecked. Where two metals' barriers were calculated to differ by 0.65 eV or more, the measured difference was typically a third of that, so a ranking of metals is the calculation's, and may not hold in real contacts. The 25 electron barriers that were calculated at 0.6 eV or less, with 1.5 eV or more for holes, were 0.5 eV too low on average. About a fifth of the library was added after this comparison: most of its magnets, ordered alloys and semimetals, every crystal of over 24 atoms, and those with Pr, Nd or a noble gas. Eleven electron barriers with those metals, seven of them Cr's, were then 0.77 eV off, or 0.43 without Cr on BN, which was 2.2 eV too low. Three more were stopped unfinished.", "properties": {"electron barrier": {"bar": "missed, with an error in a change of substrate of 0.63 eV, against a bar of 0.40 and 1.31 for predicting no change", "least_change_taken_as_resolved": "0.65 eV"}, "hole barrier": {"bar": "missed, with an error in a change of substrate of 0.80 eV, against a bar of 0.40 and 1.71 for predicting no change", "least_change_taken_as_resolved": "0.8 eV"}}, "failed": {"a barrier's change between two metals on one substrate": "an error of 0.44 eV, against a bar of 0.40 and 0.38 for predicting no change", "work of separation": "an error in a change of 1.04 J/m², against a bar of 0.45 and 0.54 for predicting no change"}}, "known_limit": "Against measurements of liquid metals on crystals with a gap, this method's works of separation did worse than predicting no change. They are those of ideal, clean faces, and can be many times the measured ones, above all on diamond, SiC and nitrides.", "warnings": ["Only those faces of La₂SiO₅ that have small cells were tried, so it may have one of lower energy.", "Nothing tests how far the two crystals would react in time, or whether this interface could be grown. Other faces, endings or oxygen contents can give very different values."], "caution": "Some of these results are doubtful; see the notes after them.", "substrate": {"formula": "La2SiO5", "space_group": "P2_1/c", "lattice_lengths_A": [9.279, 7.502, 7.012], "face": "(100)", "cells_in_the_ending": 1, "outer_planes_before_relaxing": "La₂O₂, O₂ at 0.4 Å, Si₂O₂ at 1.0 Å, O₄ at 2.6 Å", "on_the_relaxed_bare_face": "each element's outermost atom lies at a depth of 0.0 Å for O, 0.1 Å for La and 0.6 Å for Si", "hse06_gap_eV": 6.24, "r2scan_rvv10_gap_without_spin_orbit_coupling_eV": 5.07, "spin_orbit_coupling_included": true, "bare_ionisation_energy_eV": 6.05, "bare_electron_affinity_eV": -0.2}, "film": {"formula": "WN", "space_group": "P-6m2", "lattice_lengths_A": [2.845, 2.845, 2.888], "face": "(0001)", "cells_in_the_ending": 1, "outer_planes_before_relaxing": "W, N at 1.4 Å, W at 2.9 Å", "on_the_relaxed_bare_face": "each element's outermost atom lies at a depth of 0.0 Å for W and 1.4 Å for N", "note": "The lattice lengths are the unstrained crystal's, and the bare levels the strained film's.", "bare_work_function_eV": 5.29}, "fit": "15 cells of WN(0001) on 2 of La₂SiO₅(100), with [7-5-20] along [01-1], in 105.2 Å² and 312 atoms; the film is strained by +1.5% and −1.4% in the plane and +0.1% along its normal", "values": {"electron_barrier_eV": 2.1, "hole_barrier_eV": 4.14, "work_of_separation_J_per_m2": 1.75, "shortest_distance_across_A": 1.93, "interface_dipole_eV": 3.38}, "standard_errors": {}, "definitions": {"electron_barrier_eV": "The substrate's conduction edge less the Fermi level.", "hole_barrier_eV": "The Fermi level less the substrate's valence edge.", "work_of_separation_J_per_m2": "The energy to part the interface into two relaxed slabs, with the film still strained.", "shortest_distance_across_A": "The shortest distance between an atom of the substrate and one of the film.", "interface_dipole_eV": "How far joining raises the film's levels against the substrate's, from where a common vacuum level puts them."}, "search": ["the learned potential PET-MAD, with D3's dispersion, relaxed 32 placings of 2 pairs of endings, and has a work of separation of 1.30 J/m² for this one", "La₂SiO₅ ends, before relaxing and in one cell of its face, in La₂O₂, O₂ at 0.4 Å, Si₂O₂ at 1.0 Å, O₄ at 2.6 Å", "WN ends, before relaxing and in one cell of its face, in W, N at 1.4 Å, W at 2.9 Å"], "other_endings": ["in the same DFT with WN ending in N, W at 1.4 Å, N at 2.9 Å, which ranks 0.93 J/m² behind: electron barrier 5.54 eV, hole barrier 0.70 eV, dipole +1.80 eV and work of separation 0.82 J/m², with a bare work function of 7.14 eV for WN and N–La nearest across (its joined cell's furthest atom, of La, moved 0.53 Å; less sure, for a field in a slab)"], "bonding": "shortest distance across 1.93 Å (W–O, the film's atom first); contacts within 1.17 times their covalent radii and 0.7 Å of both atoms' shortest: W–O 6.7 per nm² at 1.93–2.24 Å, W–La 5.7 per nm² at 2.93–3.54 Å", "structure": {"cell_A": [[7.012, 7.502, 0.0], [-7.012, 7.502, 0.0], [0.0, 0.0, 50.4]], "symbols": "O O La La O O Si Si O O O O O O La La La La O O O O O O Si Si O O La La O O O O La La O O Si Si O O O O O O La La La La O O O O O O Si Si O O La La O O O O La La O O Si Si O O O O O O La La La La O O O O O O Si Si O O La La O O O O La La O O Si Si O O O O O O La La La La O O O O O O Si Si O O La La O O O O La La O O Si Si O O O O O O La La La La O O O O O O Si Si O O La La O O O O La La O O Si Si O O O O O O La La La La O O O O O O Si Si O O La La O O N W N W N W N W N W N W N W N W N W N W N W N W N W N W N W N W N W N W N W N W N W N W N W N W N W N W N W N W N W N W N W N W N W N W N W N W N W N W N W N W N W N W N W N W N W N W N W N W N W N W N W N W N W N W N W N W N W N W N W N W", "substrate_atoms": 192, "positions_from_the_learned_potential_A": [[-3.82, 9.56, 6.97], [-0.32, 9.19, 6.98], [3.08, 4.42, 6.95], [-0.43, 14.33, 6.95], [-1.63, 11.69, 6.93], [1.88, 7.06, 6.93], [-4.02, 8.07, 7.56], [-0.51, 10.67, 7.56], [0.81, 4.18, 7.6], [4.32, 7.07, 7.6], [-4.26, 8.32, 9.2], [-0.76, 10.43, 9.21], [3.13, 4.63, 9.2], [-0.37, 14.11, 9.2], [0.79, 4.69, 10.08], [4.3, 6.56, 10.08], [-2.99, 10.24, 10.33], [0.52, 1.01, 10.32], [1.76, 2.82, 11.21], [-1.75, 8.43, 11.21], [2.02, 6.49, 11.28], [-1.49, 12.26, 11.28], [-2.89, 10.72, 12.79], [-6.4, 8.03, 12.79], [1.83, 6.92, 12.84], [-1.68, 11.84, 12.84], [-0.41, 10.97, 13.42], [-3.92, 7.78, 13.42], [1.92, 2.6, 13.64], [-1.58, 8.66, 13.64], [1.59, 5.65, 13.8], [5.09, 5.61, 13.8], [0.29, 1.86, 15.43], [-3.22, 9.4, 15.43], [-0.05, 12.41, 15.59], [3.46, 6.35, 15.59], [2.29, 4.03, 15.81], [5.79, 7.22, 15.81], [0.05, 0.58, 16.38], [-3.46, 10.67, 16.38], [-2.25, 11.78, 16.43], [1.26, 6.97, 16.43], [-0.15, 8.5, 17.96], [-3.66, 10.26, 17.96], [0.12, 4.7, 18.02], [3.62, 6.55, 18.02], [-2.15, 12.19, 18.91], [1.36, 6.57, 18.91], [1.06, 2.82, 19.11], [-2.44, 8.44, 19.11], [-1.2, 10.3, 20.0], [-4.71, 8.45, 20.0], [6.07, 6.51, 20.06], [2.57, 4.74, 20.06], [1.16, 3.22, 21.59], [-2.35, 8.03, 21.59], [5.88, 6.92, 21.64], [2.37, 4.34, 21.64], [-3.38, 10.97, 22.21], [0.13, 0.28, 22.21], [-1.04, 10.1, 22.43], [-4.55, 8.66, 22.43], [-1.37, 13.15, 22.59], [2.13, 5.61, 22.59], [-2.68, 9.36, 24.22], [0.83, 1.89, 24.22], [4.0, 4.91, 24.38], [0.5, 6.35, 24.38], [-0.67, 11.53, 24.6], [2.83, 7.22, 24.6], [-2.91, 8.09, 25.18], [0.59, 3.17, 25.18], [1.8, 4.28, 25.23], [5.31, 6.97, 25.23], [-3.13, 8.48, 26.75], [0.43, 2.75, 26.76], [4.12, 4.71, 26.79], [0.65, 6.51, 26.84], [1.88, 4.71, 27.7], [5.37, 6.56, 27.64], [-1.9, 10.37, 27.88], [-5.36, 8.38, 27.99], [-4.19, 10.31, 28.78], [-0.78, 8.46, 28.62], [3.26, 6.35, 29.16], [-0.48, 12.43, 28.87], [-1.81, 10.87, 30.41], [-5.28, 7.98, 30.59], [2.66, 6.83, 30.62], [-0.45, 11.83, 30.41], [0.42, 3.12, 31.41], [-2.81, 7.92, 31.36], [-4.14, 10.48, 31.12], [-0.56, 8.6, 30.98], [2.11, 5.52, 31.44], [-0.2, 13.06, 31.44], [3.19, 9.56, 6.97], [-0.32, 1.68, 6.98], [-3.93, 4.42, 6.95], [-0.43, 6.83, 6.95], [-1.63, 4.18, 6.93], [-5.14, 7.06, 6.93], [3.0, 8.07, 7.56], [-0.51, 3.17, 7.56], [0.81, 11.68, 7.6], [-2.7, 7.07, 7.6], [2.75, 8.32, 9.2], [-0.76, 2.93, 9.21], [-3.88, 4.63, 9.2], [-0.37, 6.61, 9.2], [0.79, 12.2, 10.08], [-2.71, 6.56, 10.08], [4.02, 10.24, 10.33], [0.52, 8.51, 10.32], [1.76, 10.32, 11.21], [5.26, 8.43, 11.21], [-4.99, 6.49, 11.28], [-1.49, 4.76, 11.28], [-2.89, 3.22, 12.79], [0.61, 8.03, 12.79], [-5.18, 6.92, 12.84], [-1.68, 4.34, 12.84], [-0.41, 3.47, 13.42], [3.09, 7.78, 13.42], [1.92, 10.1, 13.64], [5.43, 8.66, 13.64], [1.59, 13.15, 13.8], [-1.92, 5.61, 13.8], [0.29, 9.36, 15.43], [3.79, 9.4, 15.43], [-0.05, 4.91, 15.59], [-3.55, 6.35, 15.59], [2.29, 11.53, 15.81], [-1.22, 7.22, 15.81], [0.05, 8.09, 16.38], [3.55, 10.67, 16.38], [-2.25, 4.28, 16.43], [-5.75, 6.97, 16.43], [-0.15, 0.99, 17.96], [3.36, 10.26, 17.96], [0.12, 12.2, 18.02], [-3.39, 6.55, 18.02], [-2.15, 4.69, 18.91], [-5.66, 6.57, 18.91], [1.06, 10.32, 19.11], [4.57, 8.44, 19.11], [-1.2, 2.8, 20.0], [2.3, 8.45, 20.0], [-0.94, 6.51, 20.06], [2.57, 12.25, 20.06], [1.16, 10.72, 21.59], [4.66, 8.03, 21.59], [-1.13, 6.92, 21.64], [2.37, 11.84, 21.64], [3.64, 10.97, 22.21], [0.13, 7.78, 22.21], [-1.04, 2.6, 22.43], [2.47, 8.66, 22.43], [-1.37, 5.65, 22.59], [-4.88, 5.61, 22.59], [4.34, 9.36, 24.22], [0.83, 9.4, 24.22], [-3.01, 4.91, 24.38], [0.5, 13.85, 24.38], [-0.67, 4.03, 24.6], [-4.18, 7.22, 24.6], [4.1, 8.09, 25.18], [0.59, 10.67, 25.18], [1.8, 11.78, 25.23], [-1.7, 6.97, 25.23], [3.9, 8.46, 26.75], [0.39, 10.3, 26.76], [-2.87, 4.73, 26.84], [0.71, 14.06, 26.81], [1.89, 12.21, 27.73], [-1.62, 6.51, 27.72], [-1.84, 2.81, 27.87], [1.6, 8.46, 27.83], [2.92, 10.28, 28.6], [-0.64, 0.88, 28.78], [-3.75, 6.57, 29.11], [-0.26, 4.61, 29.12], [-1.85, 3.04, 30.32], [1.51, 7.9, 30.15], [-3.99, 6.95, 30.71], [-0.65, 4.12, 30.65], [0.72, 10.71, 30.33], [3.68, 7.82, 31.45], [2.91, 10.37, 31.0], [6.32, 8.13, 31.11], [-4.05, 5.51, 31.48], [-1.03, 5.44, 31.51], [0.31, 6.39, 43.47], [0.31, 8.03, 42.35], [0.31, 6.34, 40.81], [0.31, 7.99, 39.44], [0.3, 6.34, 38.0], [0.31, 7.97, 36.53], [0.32, 6.28, 35.08], [0.33, 8.04, 33.82], [1.71, 3.89, 43.47], [1.71, 5.53, 42.35], [1.71, 3.84, 40.81], [1.71, 5.49, 39.44], [1.72, 3.84, 38.02], [1.7, 5.51, 36.54], [1.66, 3.9, 35.16], [1.82, 5.53, 33.55], [-3.9, 8.89, 43.47], [-3.9, 10.53, 42.35], [-3.9, 8.84, 40.81], [-3.9, 10.49, 39.44], [-3.9, 8.83, 38.01], [-3.92, 10.49, 36.58], [-3.86, 8.76, 35.22], [-3.87, 10.47, 33.92], [-2.5, 6.39, 43.47], [-2.49, 8.03, 42.35], [-2.5, 6.34, 40.81], [-2.5, 7.99, 39.44], [-2.49, 6.32, 38.01], [-2.48, 7.94, 36.57], [-2.5, 6.32, 35.03], [-2.58, 8.0, 33.61], [-1.09, 3.89, 43.47], [-1.09, 5.53, 42.35], [-1.09, 3.84, 40.81], [-1.09, 5.49, 39.44], [-1.1, 3.85, 38.01], [-1.1, 5.51, 36.5], [-1.04, 3.89, 35.11], [-1.07, 5.49, 33.5], [0.31, 1.39, 43.47], [0.31, 3.03, 42.35], [0.31, 1.34, 40.81], [0.31, 2.99, 39.44], [0.32, 1.33, 38.02], [0.31, 3.06, 36.58], [0.36, 1.45, 35.24], [0.34, 3.02, 33.63], [-5.3, 6.39, 43.47], [-5.3, 8.03, 42.35], [-5.3, 6.34, 40.81], [-5.3, 7.99, 39.44], [-5.28, 6.34, 38.01], [-5.29, 7.97, 36.56], [-5.32, 6.29, 35.11], [-5.32, 8.04, 33.81], [3.11, 11.39, 43.47], [-3.9, 5.53, 42.35], [3.11, 11.34, 40.81], [-3.9, 5.49, 39.44], [3.11, 11.33, 38.0], [-3.88, 5.53, 36.52], [3.11, 11.41, 35.17], [-3.97, 5.43, 33.54], [4.52, 8.89, 43.47], [-2.49, 3.03, 42.35], [4.52, 8.84, 40.81], [-2.5, 2.99, 39.44], [4.53, 8.85, 38.02], [-2.48, 3.03, 36.55], [4.46, 8.84, 35.26], [-2.5, 2.97, 33.84], [5.92, 6.39, 43.47], [5.92, 8.03, 42.35], [5.92, 6.34, 40.81], [5.92, 7.99, 39.44], [5.92, 6.34, 38.02], [5.94, 8.01, 36.58], [-1.04, 13.8, 35.23], [5.97, 8.03, 33.94], [0.31, 11.39, 43.47], [0.31, 13.03, 42.35], [0.31, 11.34, 40.81], [0.31, 12.99, 39.44], [0.32, 11.32, 38.01], [0.34, 13.0, 36.57], [0.29, 11.39, 35.2], [0.18, 12.99, 33.56], [1.71, 8.89, 43.47], [1.71, 10.53, 42.35], [1.71, 8.84, 40.81], [1.71, 10.49, 39.44], [1.7, 8.83, 38.01], [1.71, 10.51, 36.55], [1.78, 8.81, 35.22], [1.68, 10.47, 33.83], [3.11, 6.39, 43.47], [3.12, 8.03, 42.35], [3.11, 6.34, 40.81], [3.11, 7.99, 39.44], [3.11, 6.32, 38.02], [3.11, 7.97, 36.6], [3.08, 6.36, 35.15], [3.22, 8.01, 33.64], [-2.5, 11.39, 43.47], [4.52, 5.53, 42.35], [-2.5, 11.34, 40.81], [4.51, 5.49, 39.44], [-2.5, 11.33, 38.02], [4.51, 5.53, 36.59], [-2.49, 11.36, 35.3], [4.55, 5.42, 33.84], [-1.09, 8.89, 43.47], [-1.09, 10.53, 42.35], [-1.09, 8.84, 40.81], [-1.09, 10.49, 39.44], [-1.08, 8.82, 38.0], [-1.07, 10.48, 36.58], [-1.15, 8.79, 35.19], [-1.14, 10.47, 33.83]], "relaxed_positions_A": [[-3.82, 9.56, 6.97], [-0.32, 9.19, 6.98], [3.08, 4.42, 6.95], [-0.43, 14.33, 6.95], [-1.63, 11.69, 6.93], [1.88, 7.06, 6.93], [-4.02, 8.07, 7.56], [-0.51, 10.67, 7.56], [0.81, 4.18, 7.6], [4.32, 7.07, 7.6], [-4.26, 8.32, 9.2], [-0.76, 10.43, 9.21], [3.13, 4.63, 9.2], [-0.37, 14.11, 9.2], [0.79, 4.69, 10.08], [4.3, 6.56, 10.08], [-2.99, 10.24, 10.33], [0.52, 1.01, 10.32], [1.76, 2.82, 11.21], [-1.75, 8.43, 11.21], [2.02, 6.49, 11.28], [-1.49, 12.26, 11.28], [-2.89, 10.72, 12.79], [-6.4, 8.03, 12.79], [1.83, 6.92, 12.84], [-1.68, 11.84, 12.84], [-0.41, 10.97, 13.42], [-3.92, 7.78, 13.42], [1.92, 2.6, 13.64], [-1.58, 8.66, 13.64], [1.59, 5.65, 13.8], [5.09, 5.61, 13.8], [0.29, 1.86, 15.43], [-3.22, 9.4, 15.43], [-0.05, 12.41, 15.59], [3.46, 6.35, 15.59], [2.29, 4.03, 15.81], [5.79, 7.22, 15.81], [0.05, 0.58, 16.38], [-3.46, 10.67, 16.38], [-2.25, 11.78, 16.43], [1.26, 6.97, 16.43], [-0.15, 8.5, 17.96], [-3.66, 10.26, 17.96], [0.12, 4.7, 18.02], [3.62, 6.55, 18.02], [-2.15, 12.19, 18.91], [1.36, 6.57, 18.91], [1.06, 2.82, 19.11], [-2.44, 8.44, 19.11], [-1.2, 10.3, 20.0], [-4.71, 8.45, 20.0], [6.07, 6.51, 20.06], [2.57, 4.74, 20.06], [1.16, 3.22, 21.59], [-2.35, 8.03, 21.59], [5.88, 6.92, 21.64], [2.37, 4.34, 21.64], [-3.38, 10.97, 22.21], [0.13, 0.28, 22.21], [-1.04, 10.1, 22.43], [-4.55, 8.66, 22.43], [-1.37, 13.15, 22.59], [2.13, 5.61, 22.59], [-2.68, 9.36, 24.22], [0.83, 1.89, 24.22], [4.0, 4.91, 24.38], [0.5, 6.35, 24.38], [-0.67, 11.53, 24.6], [2.83, 7.22, 24.6], [-2.91, 8.09, 25.18], [0.59, 3.17, 25.18], [1.8, 4.28, 25.23], [5.31, 6.97, 25.23], [-3.15, 8.45, 26.76], [0.42, 2.76, 26.76], [4.1, 4.74, 26.77], [0.66, 6.55, 26.84], [1.89, 4.73, 27.72], [5.37, 6.57, 27.66], [-1.95, 10.33, 27.79], [-5.38, 8.4, 28.03], [-4.22, 10.33, 28.76], [-0.8, 8.46, 28.65], [3.33, 6.39, 29.22], [-0.52, 12.26, 28.62], [-1.83, 10.83, 30.31], [-5.29, 8.06, 30.57], [2.68, 6.84, 30.67], [-0.49, 11.74, 30.17], [0.43, 3.2, 31.48], [-2.85, 7.92, 31.45], [-4.12, 10.48, 31.15], [-0.57, 8.57, 31.04], [2.26, 5.51, 31.53], [-0.25, 13.12, 31.03], [3.19, 9.56, 6.97], [-0.32, 1.68, 6.98], [-3.93, 4.42, 6.95], [-0.43, 6.83, 6.95], [-1.63, 4.18, 6.93], [-5.14, 7.06, 6.93], [3.0, 8.07, 7.56], [-0.51, 3.17, 7.56], [0.81, 11.68, 7.6], [-2.7, 7.07, 7.6], [2.75, 8.32, 9.2], [-0.76, 2.93, 9.21], [-3.88, 4.63, 9.2], [-0.37, 6.61, 9.2], [0.79, 12.2, 10.08], [-2.71, 6.56, 10.08], [4.02, 10.24, 10.33], [0.52, 8.51, 10.32], [1.76, 10.32, 11.21], [5.26, 8.43, 11.21], [-4.99, 6.49, 11.28], [-1.49, 4.76, 11.28], [-2.89, 3.22, 12.79], [0.61, 8.03, 12.79], [-5.18, 6.92, 12.84], [-1.68, 4.34, 12.84], [-0.41, 3.47, 13.42], [3.09, 7.78, 13.42], [1.92, 10.1, 13.64], [5.43, 8.66, 13.64], [1.59, 13.15, 13.8], [-1.92, 5.61, 13.8], [0.29, 9.36, 15.43], [3.79, 9.4, 15.43], [-0.05, 4.91, 15.59], [-3.55, 6.35, 15.59], [2.29, 11.53, 15.81], [-1.22, 7.22, 15.81], [0.05, 8.09, 16.38], [3.55, 10.67, 16.38], [-2.25, 4.28, 16.43], [-5.75, 6.97, 16.43], [-0.15, 0.99, 17.96], [3.36, 10.26, 17.96], [0.12, 12.2, 18.02], [-3.39, 6.55, 18.02], [-2.15, 4.69, 18.91], [-5.66, 6.57, 18.91], [1.06, 10.32, 19.11], [4.57, 8.44, 19.11], [-1.2, 2.8, 20.0], [2.3, 8.45, 20.0], [-0.94, 6.51, 20.06], [2.57, 12.25, 20.06], [1.16, 10.72, 21.59], [4.66, 8.03, 21.59], [-1.13, 6.92, 21.64], [2.37, 11.84, 21.64], [3.64, 10.97, 22.21], [0.13, 7.78, 22.21], [-1.04, 2.6, 22.43], [2.47, 8.66, 22.43], [-1.37, 5.65, 22.59], [-4.88, 5.61, 22.59], [4.34, 9.36, 24.22], [0.83, 9.4, 24.22], [-3.01, 4.91, 24.38], [0.5, 13.85, 24.38], [-0.67, 4.03, 24.6], [-4.18, 7.22, 24.6], [4.1, 8.09, 25.18], [0.59, 10.67, 25.18], [1.8, 11.78, 25.23], [-1.7, 6.97, 25.23], [3.89, 8.48, 26.75], [0.41, 10.26, 26.75], [-2.86, 4.73, 26.82], [0.72, 14.08, 26.81], [1.89, 12.19, 27.71], [-1.61, 6.53, 27.74], [-1.85, 2.83, 27.89], [1.6, 8.48, 27.93], [2.95, 10.3, 28.65], [-0.68, 0.91, 28.77], [-3.76, 6.56, 29.16], [-0.22, 4.66, 29.14], [-1.84, 3.14, 30.36], [1.44, 7.77, 30.19], [-4.04, 6.99, 30.75], [-0.63, 4.22, 30.68], [0.74, 10.7, 30.21], [3.63, 7.91, 31.52], [2.91, 10.56, 31.12], [6.26, 8.42, 31.13], [-4.21, 5.58, 31.57], [-1.01, 5.52, 31.55], [0.37, 6.39, 43.6], [0.37, 8.03, 42.47], [0.37, 6.33, 40.93], [0.37, 7.98, 39.57], [0.35, 6.35, 38.12], [0.36, 7.96, 36.63], [0.38, 6.26, 35.05], [0.39, 8.06, 33.94], [1.77, 3.89, 43.6], [1.77, 5.53, 42.47], [1.77, 3.83, 40.93], [1.77, 5.48, 39.57], [1.77, 3.84, 38.14], [1.74, 5.5, 36.63], [1.7, 3.92, 35.18], [1.91, 5.57, 33.65], [-3.84, 8.89, 43.6], [-3.84, 10.53, 42.47], [-3.84, 8.83, 40.93], [-3.84, 10.48, 39.57], [-3.84, 8.84, 38.13], [-3.87, 10.51, 36.68], [-3.83, 8.76, 35.3], [-3.77, 10.49, 34.06], [-2.44, 6.39, 43.6], [-2.44, 8.03, 42.47], [-2.44, 6.33, 40.93], [-2.44, 7.98, 39.57], [-2.43, 6.33, 38.17], [-2.42, 7.91, 36.66], [-2.45, 6.36, 35.1], [-2.56, 8.0, 33.67], [-1.03, 3.89, 43.6], [-1.03, 5.53, 42.47], [-1.04, 3.83, 40.93], [-1.04, 5.48, 39.57], [-1.04, 3.83, 38.17], [-1.05, 5.55, 36.59], [-0.97, 3.94, 35.17], [-1.03, 5.54, 33.6], [0.37, 1.39, 43.6], [0.37, 3.03, 42.47], [0.37, 1.33, 40.93], [0.37, 2.98, 39.57], [0.37, 1.34, 38.15], [0.37, 3.09, 36.66], [0.37, 1.49, 35.34], [0.38, 3.13, 33.68], [-5.24, 6.39, 43.6], [-5.24, 8.03, 42.47], [-5.24, 6.33, 40.93], [-5.24, 7.98, 39.57], [-5.23, 6.34, 38.15], [-5.24, 7.98, 36.69], [-5.23, 6.3, 35.39], [-5.32, 7.96, 33.97], [3.17, 11.39, 43.6], [-3.84, 5.53, 42.47], [3.17, 11.33, 40.93], [-3.84, 5.48, 39.57], [3.19, 11.33, 38.11], [-3.78, 5.54, 36.68], [3.13, 11.46, 35.23], [-4.05, 5.49, 33.72], [4.57, 8.89, 43.6], [-2.44, 3.03, 42.47], [4.57, 8.83, 40.93], [-2.44, 2.98, 39.57], [4.58, 8.86, 38.15], [-2.42, 3.02, 36.62], [4.56, 8.78, 35.34], [-2.48, 2.98, 33.98], [5.98, 6.39, 43.6], [5.98, 8.03, 42.47], [5.98, 6.33, 40.93], [5.98, 7.98, 39.57], [5.97, 6.35, 38.16], [5.98, 8.0, 36.73], [-1.04, 13.81, 35.47], [6.08, 7.9, 34.05], [0.37, 11.39, 43.6], [0.37, 13.03, 42.47], [0.37, 11.33, 40.93], [0.37, 12.98, 39.57], [0.37, 11.34, 38.17], [0.37, 12.98, 36.7], [0.35, 11.28, 35.5], [0.19, 13.02, 32.9], [1.77, 8.89, 43.6], [1.77, 10.53, 42.47], [1.77, 8.83, 40.93], [1.77, 10.48, 39.57], [1.75, 8.82, 38.14], [1.78, 10.46, 36.72], [1.87, 8.82, 35.31], [1.66, 10.55, 33.96], [3.17, 6.39, 43.6], [3.17, 8.03, 42.47], [3.17, 6.33, 40.93], [3.17, 7.98, 39.57], [3.15, 6.33, 38.16], [3.16, 7.96, 36.69], [3.16, 6.38, 35.26], [3.3, 8.04, 33.67], [-2.44, 11.39, 43.6], [4.58, 5.53, 42.47], [-2.44, 11.33, 40.93], [4.57, 5.48, 39.57], [-2.45, 11.33, 38.14], [4.54, 5.54, 36.75], [-2.4, 11.4, 35.39], [4.78, 5.45, 33.96], [-1.03, 8.89, 43.6], [-1.03, 10.53, 42.47], [-1.04, 8.83, 40.93], [-1.04, 10.48, 39.57], [-1.03, 8.8, 38.14], [-1.03, 10.43, 36.75], [-1.1, 8.82, 35.28], [-1.01, 10.59, 33.92]], "largest_force_eV_per_A": 0.041}, "notes_on_the_results": {"warnings": ["The crystals have begun to react or mix, and the values include that. These atoms have lost at least half of their shortest bonds to their own crystal, and are bonded to the other: 1 W of WN (from N to O)."]}, "run_times": ["structure search with the learned potential PET-MAD and D3 (312 atoms): 760 s on 16 vCPUs (AMD EPYC).", "r²SCAN+rVV10 potentials and edges of a bulk crystal in our DFT code (32 atoms): 19 s on 16 vCPUs (Intel Xeon).", "HSE06 band edges of a bulk crystal in our DFT code (32 atoms): 12 s on 60 vCPUs (AMD EPYC).", "r²SCAN+rVV10 relaxation of a slab in our DFT code, 5 runs (120 to 312 atoms): 102 to 3,524 s each on 16 vCPUs (AMD EPYC, Intel Xeon).", "r²SCAN+rVV10 single point of a slab in our DFT code, 3 runs (192 to 312 atoms): 179 to 730 s each on 60 vCPUs (AMD EPYC, Intel Xeon).", "r²SCAN+rVV10 single point of a slab in our DFT code, 2 runs (120 atoms): 137 to 267 s each on 16 vCPUs (AMD EPYC)."]}